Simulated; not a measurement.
{"series": "Wet etching by H₃PO₄ with H₃O⁺, with 3 further water molecules: Si–OSiH₃, with OH or NH₂ on the centre", "what_changes": "the number of NH₂ groups on the centre", "about": "These values are gathered from the members' own records, and the series may have further members that aren't given here. A pair of members is compared in the methods that have both. The methods disagree on it if two put it in opposite orders, each by more than any stated margin, and it's otherwise too close to tell if one is within that margin. Signs are counted likewise. A percentage is null where the mean size is within the margin. Agreement between methods doesn't show that they're right.", "quantities": [{"quantity": "the free-energy barrier at 25 °C, in kJ/mol, as the largest rise from the separate reactants, their complex or an intermediate", "methods_and_checks": ["Each cluster is a free molecule, whose name gives the bond that breaks after a dash, or as atoms 1 and 2 of its SMILES, and one step's rate isn't a film's etch rate. The functionals' values are def2-TZVPD single points by PySCF 2.15.1, in SMD water unless another continuum is named, on B3LYP-D4's structures, which a learned potential proposed, and with B3LYP-D4's vibrations. Any CCSD(T) is Psi4 1.11's DLPNO, with MP2's correction to the basis limit and ωB97M-V's solvation. The separate reactants are the cluster alone, and the etchant with its waters, each at 1 mol/L but for water, which is pure. Every method's barrier is along the path whose top is the lowest found by ωB97M-V, though it may start from a minimum beside that path, and every method's highest free energy is on that same path, which needn't be the lowest by the other methods. These calculations missed their check against measurements. ωB97M-V's barriers are 13 kJ/mol (17%) off on average for molecules in water, and order 49 of 53 clearly different pairs rightly, but its differences are about as far off as the measured ones are large. Against films' etch rates it's 27 kJ/mol (30%) off for Si, Ge and their compounds, and 44 (54%) too low for metals' oxides. It orders only 24 of 35 clear pairs of films rightly, and wrongly makes nitride faster than silica in dilute HF, and Ge slower than Si in H₂O₂.", "The etchant's parts start together, and the cost of bringing them together from a dilute bath is left out."]}, {"quantity": "the path's highest free energy above the separate reactants at 25 °C, in kJ/mol", "methods_and_checks": ["Each cluster is a free molecule, whose name gives the bond that breaks after a dash, or as atoms 1 and 2 of its SMILES, and one step's rate isn't a film's etch rate. The functionals' values are def2-TZVPD single points by PySCF 2.15.1, in SMD water unless another continuum is named, on B3LYP-D4's structures, which a learned potential proposed, and with B3LYP-D4's vibrations. Any CCSD(T) is Psi4 1.11's DLPNO, with MP2's correction to the basis limit and ωB97M-V's solvation. The separate reactants are the cluster alone, and the etchant with its waters, each at 1 mol/L but for water, which is pure. Every method's barrier is along the path whose top is the lowest found by ωB97M-V, though it may start from a minimum beside that path, and every method's highest free energy is on that same path, which needn't be the lowest by the other methods. These calculations missed their check against measurements. ωB97M-V's barriers are 13 kJ/mol (17%) off on average for molecules in water, and order 49 of 53 clearly different pairs rightly, but its differences are about as far off as the measured ones are large. Against films' etch rates it's 27 kJ/mol (30%) off for Si, Ge and their compounds, and 44 (54%) too low for metals' oxides. It orders only 24 of 35 clear pairs of films rightly, and wrongly makes nitride faster than silica in dilute HF, and Ge slower than Si in H₂O₂.", "The etchant's parts start together, and the cost of bringing them together from a dilute bath is left out."], "members": [{"member": "Si(OH)₃–OSiH₃", "ωB97M-V": 81.1, "PBE0-D3(BJ)": 79.1, "r²SCAN-D4": 76.3, "LC-ωPBE-D3(BJ)": 81.4, "ωB97M-V in C-PCM": 102.1}, {"member": "Si(NH₂)(OH)₂–OSiH₃", "ωB97M-V": 42.0, "PBE0-D3(BJ)": 43.1, "r²SCAN-D4": 38.3, "LC-ωPBE-D3(BJ)": 41.7, "ωB97M-V in C-PCM": 42.9}, {"member": "Si(NH₂)₂(OH)–OSiH₃", "ωB97M-V": -0.4, "PBE0-D3(BJ)": -7.7, "r²SCAN-D4": -6.4, "LC-ωPBE-D3(BJ)": -3.1, "ωB97M-V in C-PCM": 7.9}, {"member": "Si(NH₂)₃–OSiH₃", "ωB97M-V": 1.1, "PBE0-D3(BJ)": -9.0, "r²SCAN-D4": -6.0, "LC-ωPBE-D3(BJ)": -2.0, "ωB97M-V in C-PCM": 7.5}], "agreement": {"margin": 4.0, "all methods": {"on_each_member's_sign": {"agree": 2, "disagree": 2}, "on_each_pair's_order": {"agree": 5, "disagree": 0, "too_close_to_tell": 1}}, "PBE0-D3(BJ) against ωB97M-V": {"on_each_member's_sign": {"agree": 2, "disagree": 0, "too_close_to_tell": 2}, "on_each_pair's_order": {"agree": 5, "disagree": 0, "too_close_to_tell": 1}, "mean_difference": -4.57, "mean_absolute_difference_as_percent_of_the_mean_size": 16.5, "mean_absolute_difference_in_changes_between_members_as_percent_of_their_mean_size": 13.6}, "r²SCAN-D4 against ωB97M-V": {"on_each_member's_sign": {"agree": 2, "disagree": 0, "too_close_to_tell": 2}, "on_each_pair's_order": {"agree": 5, "disagree": 0, "too_close_to_tell": 1}, "mean_difference": -5.4, "mean_absolute_difference_as_percent_of_the_mean_size": 17.3, "mean_absolute_difference_in_changes_between_members_as_percent_of_their_mean_size": 4.0}, "LC-ωPBE-D3(BJ) against ωB97M-V": {"on_each_member's_sign": {"agree": 2, "disagree": 0, "too_close_to_tell": 2}, "on_each_pair's_order": {"agree": 5, "disagree": 0, "too_close_to_tell": 1}, "mean_difference": -1.45, "mean_absolute_difference_as_percent_of_the_mean_size": 5.1, "mean_absolute_difference_in_changes_between_members_as_percent_of_their_mean_size": 4.4}, "ωB97M-V in C-PCM against ωB97M-V": {"on_each_member's_sign": {"agree": 2, "disagree": 0, "too_close_to_tell": 2}, "on_each_pair's_order": {"agree": 5, "disagree": 0, "too_close_to_tell": 1}, "mean_difference": 9.15, "mean_absolute_difference_as_percent_of_the_mean_size": 29.4, "mean_absolute_difference_in_changes_between_members_as_percent_of_their_mean_size": 21.8}}}]}